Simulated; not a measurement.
{"formula": "Hf3Rh4Zn", "space_group": "R-3m", "property": "Bader charges", "method": {"name": "r²SCAN, with Bader's analysis of the density", "program": "our DFT code", "known_error": "In our tests on over 100 crystals, our DFT code's and VASP's mean charges of an element differed by 0.01 e in the median, and by about 0.3 e at most, in perchlorates, where our DFT code's match a calculation with all the electrons."}, "notes": ["Sites are numbered by element in the order of the structure's list, and are given only where an element's atoms differ by 0.05 e or more.", "A Bader charge is not an oxidation state: in a salt it's usually smaller, and in an alloy it also counts how the atoms share the space.", "Our own script averages the atoms' charges, and gives any maximum of the density on a bond between two like atoms of a non-metal or metalloid to those atoms.", "Electrons between the atoms, as in an electride, count as an atom's unless the density has a maximum there.", "The values leave out spin–orbit coupling."], "values": {"mean_charges_e": {"Hf": 1.71, "Rh": -1.33, "Zn": 0.19}, "charges_of_unlike_sites_e": {"Rh1": -1.29, "Rh2": -1.37}, "mean_basin_volumes_Å3": {"Hf": 12.6, "Rh": 19.9, "Zn": 13.1}}, "structure": {"cell": {"a": 4.514, "c": 22.181}, "sites": [["Hf", "3a", 0, 0, 0], ["Hf", "6c", 0, 0, 0.2435], ["Rh", "6c", 0, 0, 0.1217], ["Rh", "6c", 0, 0, 0.3729], ["Zn", "3b", 0, 0, 0.5]], "relaxed_in": "r²SCAN", "starting_structure": "a guess, made by putting other elements into a known structure and scaling its cell"}, "ground_state": {"method": "r²SCAN", "program": "our DFT code", "energy_above_hull_meV_per_atom": 43, "magnetic_order": "none"}, "run_times": {"this_property": ["Our DFT code, r²SCAN single point with Bader charges (8 atoms, 864 k-points): 43 s on 4 vCPUs (Intel Xeon)."]}}